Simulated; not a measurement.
{"material": "C2/c MgGeO₃(110) on P2₁/c PrCuS₂(011)", "family": "junctions of semiconductors and insulators", "design": {"substrate": "PrCuS2", "film": "MgGeO3", "fit": 1}, "method": "One abrupt interface between two stoichiometric slabs in vacuum, at 0 K, with the film strained to the substrate. Indices are on the axes of each space group's standard setting. Each crystal was relaxed beforehand in r²SCAN+rVV10 in VASP. The learned potential PET-MAD ranked its faces and endings, and with D3 chose the arrangement, and but for magnetic metals and some other magnets set the film's thinning and inner displacements and each slab's far face, which DFT holds as they are. r²SCAN+rVV10 in our DFT code (PAW, 480 eV, dipole correction) relaxed up to 6 Å on each side of the interface, and the same atoms of each slab alone, for up to three pairs of endings. The values are those of the pair with the highest work of separation less the cost of its two cuts, which is the potential's less what the bare slabs gain in DFT. Band edges are those of the unstrained bulk crystals in HSE06, plus any spin–orbit shift from r²SCAN in VASP, lined up by the atoms' potentials in each slab's middle, and followed to the interface along any field there.", "check_against_measurements": {"summary": "The valence offsets were compared with published measurements on 103 pairs, whatever face was measured, and the conduction offsets on 40, many of them derived from measured gaps. They were 0.91 and 0.93 eV off (root mean square). Half of the valence offsets were within 0.38 eV, but 19 missed by over 1 eV, and the worst by 3.9 eV. Sorted afterwards, those with a face that is said to be made neutral by a partly filled plane, or with a warning of a field, did no better than predicting no change, and those with a gap of over 6 eV were about 1.2 eV off. The work and the dipole are unchecked. About a fifth of the library was added after this comparison: most of its magnets, ordered alloys and semimetals, every crystal of over 24 atoms, and those with Pr, Nd or a noble gas.", "properties": {"valence offset": {"bar": "missed, with a mean error in a change of 0.92 eV, against a bar of 0.35 and 1.76 for predicting no change", "least_change_taken_as_resolved": "0.95 eV"}, "conduction offset": {"bar": "missed, with a mean error in a change of 0.70 eV, against a bar of 0.35 and 1.42 for predicting no change", "least_change_taken_as_resolved": "0.95 eV"}}}, "warnings": ["The 4f electrons of Pr are held in the core, as for a trivalent atom, by pslibrary's PAW files with an added f projector that was set by agreement with VASP.", "In real PrCuS₂, 4f levels can lie inside this gap, which may then be narrower, and neither code has them.", "Nothing tests how far the two crystals would react in time, or whether this interface could be grown. Other faces, endings or oxygen contents can give very different values."], "substrate": {"formula": "PrCuS2", "space_group": "P2_1/c", "lattice_lengths_A": [6.531, 7.22, 6.86], "face": "(011)", "cells_in_the_ending": 1, "outer_planes_before_relaxing": "CuS, PrCuS₂ at 0.6 Å, PrS at 1.3 Å, PrS at 2.6 Å", "on_the_relaxed_bare_face": "each element's outermost atom lies at a depth of 0.0 Å for S, 0.4 Å for Cu and 0.6 Å for Pr", "hse06_gap_eV": 2.06, "r2scan_rvv10_gap_without_spin_orbit_coupling_eV": 1.37, "spin_orbit_coupling_included": true, "bare_ionisation_energy_eV": 5.51, "bare_electron_affinity_eV": 3.45}, "film": {"formula": "MgGeO3", "space_group": "C2/c", "lattice_lengths_A": [9.559, 8.865, 5.145], "face": "(110)", "cells_in_the_ending": 1, "outer_planes_before_relaxing": "O, MgO at 0.6 Å, GeO at 1.2 Å, MgO at 1.6 Å", "on_the_relaxed_bare_face": "each element's outermost atom lies at a depth of 0.0 Å for O, 0.7 Å for Mg and 1.0 Å for Ge", "note": "The lattice lengths are the unstrained crystal's, and the bare levels the strained film's.", "hse06_gap_eV": 4.59, "r2scan_rvv10_gap_without_spin_orbit_coupling_eV": 3.4, "spin_orbit_coupling_included": true, "bare_ionisation_energy_eV": 8.21, "bare_electron_affinity_eV": 3.63}, "fit": "2 cells of MgGeO₃(110) on 1 of PrCuS₂(011), with [1-10] along [100], in 64.8 Å² and 200 atoms; the film is strained by +1.3% and −3.8% in the plane and +1.4% along its normal", "values": {"valence_offset_eV": -3.19, "conduction_offset_eV": -0.66, "work_of_separation_J_per_m2": 1.0, "shortest_distance_across_A": 2.38, "interface_dipole_eV": -0.48, "alignment": "staggered (type II), with the lower conduction edge in MgGeO₃ and the higher valence edge in PrCuS₂"}, "standard_errors": {}, "definitions": {"valence_offset_eV": "The film's valence edge less the substrate's.", "conduction_offset_eV": "The film's conduction edge less the substrate's.", "work_of_separation_J_per_m2": "The energy to part the interface into two relaxed slabs, with the film still strained.", "shortest_distance_across_A": "The shortest distance between an atom of the substrate and one of the film.", "interface_dipole_eV": "How far joining raises the film's levels against the substrate's, from where a common vacuum level puts them."}, "search": ["the learned potential PET-MAD, with D3's dispersion, relaxed 32 placings, and has a work of separation of 1.07 J/m² for this one", "PrCuS₂ ends, before relaxing and in one cell of its face, in CuS, PrCuS₂ at 0.6 Å, PrS at 1.3 Å, PrS at 2.6 Å", "MgGeO₃ ends, before relaxing and in one cell of its face, in O, MgO at 0.6 Å, GeO at 1.2 Å, MgO at 1.6 Å", "the potential has no spin, and was given La in place of Pr"], "other_endings": [], "bonding": "shortest distance across 2.38 Å (O–Pr, the film's atom first); contacts within 1.17 times their covalent radii and 0.7 Å of both atoms' shortest: O–Pr 4.6 per nm² at 2.38–2.89 Å, Mg–S 3.1 per nm² at 2.42–2.78 Å", "structure": {"cell_A": [[6.531, 0.0, 0.0], [0.948, 9.914, 0.0], [0.0, 0.0, 57.6]], "symbols": "Cu S Cu S S Pr Pr S S Pr Pr S S Cu S Cu Cu S Cu S S Pr Pr S S Pr Pr S S Cu S Cu Cu S Cu S S Pr Pr S S Pr Pr S S Cu S Cu Cu S Cu S S Pr Pr S S Pr Pr S S Cu S Cu Cu S Cu S S Pr Pr S S Pr Pr S S Cu S Cu O Mg O Ge O Mg O O Ge O O Ge O O Mg O Ge O Mg O O Mg O Ge O Mg O O Ge O O Ge O O Mg O Ge O Mg O O Mg O Ge O Mg O O Ge O O Ge O O Mg O Ge O Mg O O Mg O Ge O Mg O O Ge O O Ge O O Mg O Ge O Mg O O Mg O Ge O Mg O O Ge O O Ge O O Mg O Ge O Mg O O Mg O Ge O Mg O O Ge O O Ge O O Mg O Ge O Mg O", "substrate_atoms": 80, "positions_from_the_learned_potential_A": [[5.5, 4.5, 7.12], [6.75, 6.35, 6.73], [0.98, 8.18, 7.83], [3.32, 4.56, 6.77], [2.77, 9.6, 6.96], [3.77, 1.81, 7.31], [4.28, 7.27, 7.67], [6.4, 2.64, 7.94], [5.79, 9.35, 9.02], [1.41, 4.88, 9.04], [0.94, 0.49, 9.69], [2.98, 2.59, 9.78], [2.24, 7.52, 9.77], [5.23, 3.13, 9.88], [5.31, 5.61, 10.16], [6.54, 7.56, 10.46], [5.66, 9.78, 11.44], [5.95, 1.87, 11.74], [6.09, 4.31, 12.02], [3.42, 9.9, 12.06], [1.79, 4.93, 12.07], [3.8, 7.03, 12.18], [3.33, 2.62, 12.7], [6.42, 8.03, 12.88], [4.85, 4.73, 13.97], [0.46, 0.23, 14.14], [0.94, 5.74, 14.66], [2.95, 7.83, 14.78], [1.32, 2.86, 14.79], [5.18, 8.45, 14.83], [4.38, 0.98, 15.1], [5.62, 2.95, 15.4], [4.71, 5.15, 16.39], [5.95, 7.13, 16.69], [6.09, 9.57, 16.96], [2.48, 5.24, 17.01], [0.84, 0.28, 17.02], [2.86, 2.37, 17.13], [3.33, 7.88, 17.65], [5.47, 3.38, 17.82], [3.9, 0.07, 18.92], [6.99, 5.49, 19.09], [6.52, 1.08, 19.61], [2.0, 3.18, 19.72], [1.32, 8.12, 19.73], [4.23, 3.79, 19.78], [4.38, 6.24, 20.05], [5.62, 8.21, 20.35], [3.76, 0.5, 21.34], [5.0, 2.47, 21.64], [5.14, 4.92, 21.91], [1.53, 0.59, 21.95], [0.84, 5.53, 21.96], [2.86, 7.63, 22.08], [2.38, 3.22, 22.6], [5.47, 8.64, 22.77], [3.9, 5.33, 23.86], [6.05, 0.83, 24.04], [6.52, 6.34, 24.56], [2.0, 8.43, 24.67], [0.37, 3.47, 24.68], [4.23, 9.05, 24.72], [3.43, 1.58, 25.0], [4.68, 3.63, 25.37], [3.77, 5.8, 26.48], [5.0, 7.79, 26.56], [4.18, 0.43, 26.83], [1.48, 5.78, 27.05], [6.42, 0.95, 26.91], [1.97, 2.96, 27.08], [2.26, 8.5, 27.52], [4.7, 4.03, 27.79], [2.99, 0.76, 28.81], [6.23, 5.98, 29.69], [5.68, 1.54, 29.56], [1.44, 3.62, 30.07], [7.04, 8.7, 29.81], [2.96, 5.0, 29.0], [3.46, 7.09, 29.64], [5.02, 8.65, 28.84], [2.84, 1.38, 50.87], [4.59, 1.81, 50.2], [6.57, 2.3, 50.23], [1.51, 1.47, 49.84], [4.28, 3.58, 49.49], [6.19, 3.96, 49.05], [1.58, 4.76, 49.22], [4.96, 0.81, 48.53], [2.93, 3.82, 48.45], [2.1, 2.23, 48.25], [6.05, 3.11, 47.22], [5.29, 1.51, 47.02], [3.28, 4.47, 46.9], [0.59, 5.51, 46.34], [2.1, 1.26, 46.27], [4.09, 1.75, 45.8], [6.73, 3.87, 45.75], [1.57, 2.98, 45.35], [3.46, 3.56, 45.03], [5.45, 4.06, 44.6], [2.83, 5.38, 44.28], [4.35, 0.92, 43.85], [6.24, 1.51, 43.53], [1.58, 5.59, 43.1], [3.71, 2.75, 43.1], [5.7, 3.26, 42.68], [1.17, 3.94, 42.53], [4.93, 5.0, 42.02], [2.53, 2.98, 41.84], [1.78, 1.37, 41.59], [5.58, 2.33, 40.75], [4.83, 0.72, 40.5], [2.91, 3.66, 40.32], [6.66, 4.72, 39.82], [2.13, 5.4, 39.66], [3.65, 0.95, 39.24], [6.25, 3.07, 39.24], [1.11, 2.19, 38.81], [3.01, 2.78, 38.49], [5.0, 3.28, 38.06], [2.38, 4.6, 37.75], [4.37, 5.1, 37.31], [5.77, 0.76, 37.0], [1.1, 4.83, 36.6], [3.26, 1.95, 36.51], [5.25, 2.48, 36.14], [0.71, 3.2, 35.95], [4.5, 4.19, 35.48], [2.06, 2.22, 35.29], [1.78, 5.57, 35.1], [5.17, 1.53, 34.17], [4.9, 4.92, 34.0], [2.33, 2.82, 33.7], [6.24, 3.97, 33.21], [1.72, 4.65, 33.25], [3.6, 5.12, 32.91], [5.82, 2.31, 32.69], [0.59, 1.33, 32.06], [2.62, 1.97, 31.86], [4.57, 2.38, 31.49], [3.32, 6.34, 50.87], [5.06, 6.77, 50.2], [7.04, 7.26, 50.23], [1.99, 6.43, 49.84], [4.75, 8.54, 49.49], [6.66, 8.92, 49.05], [2.05, 9.72, 49.22], [5.43, 5.76, 48.53], [3.41, 8.78, 48.45], [2.57, 7.19, 48.25], [6.52, 8.07, 47.22], [5.76, 6.46, 47.02], [3.76, 9.42, 46.9], [0.12, 0.55, 46.34], [2.57, 6.22, 46.27], [4.56, 6.71, 45.8], [7.2, 8.82, 45.75], [2.04, 7.93, 45.35], [3.94, 8.52, 45.03], [5.93, 9.02, 44.6], [2.36, 0.43, 44.28], [4.82, 5.88, 43.85], [6.72, 6.47, 43.53], [1.1, 0.63, 43.1], [4.18, 7.71, 43.1], [6.18, 8.21, 42.68], [1.64, 8.89, 42.53], [4.45, 0.04, 42.02], [3.01, 7.94, 41.84], [2.25, 6.32, 41.59], [6.05, 7.29, 40.75], [5.3, 5.68, 40.5], [3.38, 8.62, 40.32], [7.14, 9.68, 39.82], [1.66, 0.45, 39.66], [4.13, 5.91, 39.24], [6.73, 8.03, 39.24], [1.59, 7.15, 38.81], [3.48, 7.73, 38.49], [5.47, 8.23, 38.06], [2.85, 9.56, 37.75], [3.89, 0.14, 37.31], [6.26, 5.72, 37.03], [1.58, 9.78, 36.6], [3.74, 6.91, 36.52], [5.73, 7.45, 36.15], [1.19, 8.15, 35.96], [4.93, 9.17, 35.43], [2.55, 7.18, 35.3], [1.27, 0.62, 35.09], [5.78, 6.47, 34.29], [5.28, 9.85, 33.91], [2.86, 7.86, 33.75], [6.7, 8.92, 33.23], [2.13, 9.68, 33.26], [3.08, 0.21, 32.75], [6.49, 7.21, 32.78], [1.28, 6.29, 32.15], [3.28, 6.84, 32.04], [5.24, 6.91, 31.67]], "relaxed_positions_A": [[5.5, 4.5, 7.12], [6.75, 6.35, 6.73], [0.98, 8.18, 7.83], [3.32, 4.56, 6.77], [2.77, 9.6, 6.96], [3.77, 1.81, 7.31], [4.28, 7.27, 7.67], [6.4, 2.64, 7.94], [5.79, 9.35, 9.02], [1.41, 4.88, 9.04], [0.94, 0.49, 9.69], [2.98, 2.59, 9.78], [2.24, 7.52, 9.77], [5.23, 3.13, 9.88], [5.31, 5.61, 10.16], [6.54, 7.56, 10.46], [5.66, 9.78, 11.44], [5.95, 1.87, 11.74], [6.09, 4.31, 12.02], [3.42, 9.9, 12.06], [1.79, 4.93, 12.07], [3.8, 7.03, 12.18], [3.33, 2.62, 12.7], [6.42, 8.03, 12.88], [4.85, 4.73, 13.97], [0.46, 0.23, 14.14], [0.94, 5.74, 14.66], [2.95, 7.83, 14.78], [1.32, 2.86, 14.79], [5.18, 8.45, 14.83], [4.38, 0.98, 15.1], [5.62, 2.95, 15.4], [4.71, 5.15, 16.39], [5.95, 7.13, 16.69], [6.09, 9.57, 16.96], [2.48, 5.24, 17.01], [0.84, 0.28, 17.02], [2.86, 2.37, 17.13], [3.33, 7.88, 17.65], [5.47, 3.38, 17.82], [3.9, 0.07, 18.92], [6.99, 5.49, 19.09], [6.52, 1.08, 19.61], [2.0, 3.18, 19.72], [1.32, 8.12, 19.73], [4.23, 3.79, 19.78], [4.38, 6.24, 20.05], [5.62, 8.21, 20.35], [3.76, 0.5, 21.34], [5.0, 2.47, 21.64], [5.14, 4.92, 21.91], [1.53, 0.59, 21.95], [0.84, 5.53, 21.96], [2.86, 7.63, 22.08], [2.38, 3.22, 22.6], [5.47, 8.64, 22.77], [3.9, 5.33, 23.86], [6.05, 0.83, 24.04], [6.52, 6.34, 24.56], [2.0, 8.43, 24.67], [0.37, 3.47, 24.68], [4.23, 9.05, 24.72], [3.43, 1.58, 25.0], [4.67, 3.61, 25.37], [3.77, 5.78, 26.41], [5.0, 7.78, 26.56], [4.16, 0.32, 26.86], [1.48, 5.8, 27.02], [6.41, 0.94, 26.89], [1.96, 2.96, 27.04], [2.28, 8.51, 27.49], [4.67, 4.02, 27.78], [2.97, 0.83, 28.82], [6.16, 5.99, 29.47], [5.7, 1.54, 29.51], [1.36, 3.66, 30.03], [7.05, 8.69, 29.8], [2.94, 5.03, 28.99], [3.45, 7.12, 29.62], [4.95, 8.78, 29.1], [2.86, 1.34, 50.82], [4.61, 1.77, 50.14], [6.58, 2.26, 50.18], [1.53, 1.43, 49.79], [4.29, 3.53, 49.44], [6.21, 3.91, 49.0], [1.6, 4.71, 49.16], [4.97, 0.76, 48.48], [2.95, 3.77, 48.4], [2.11, 2.18, 48.2], [6.07, 3.06, 47.17], [5.31, 1.46, 46.97], [3.3, 4.42, 46.85], [0.61, 5.46, 46.29], [2.12, 1.21, 46.22], [4.1, 1.71, 45.74], [6.75, 3.82, 45.7], [1.59, 2.93, 45.3], [3.48, 3.52, 44.98], [5.47, 4.02, 44.54], [2.85, 5.34, 44.23], [4.37, 0.88, 43.79], [6.26, 1.46, 43.48], [1.6, 5.54, 43.04], [3.72, 2.7, 43.05], [5.72, 3.21, 42.63], [1.19, 3.89, 42.47], [4.94, 4.95, 41.97], [2.55, 2.93, 41.78], [1.8, 1.32, 41.54], [5.6, 2.29, 40.7], [4.85, 0.67, 40.45], [2.93, 3.61, 40.27], [6.68, 4.68, 39.76], [2.15, 5.36, 39.61], [3.67, 0.91, 39.19], [6.27, 3.02, 39.19], [1.13, 2.14, 38.76], [3.03, 2.73, 38.44], [5.02, 3.23, 38.01], [2.4, 4.55, 37.69], [4.38, 5.05, 37.26], [5.8, 0.71, 36.97], [1.12, 4.78, 36.54], [3.27, 1.9, 36.47], [5.27, 2.42, 36.08], [0.73, 3.14, 35.92], [4.53, 4.15, 35.45], [2.08, 2.17, 35.23], [1.8, 5.52, 35.05], [5.19, 1.47, 34.12], [4.93, 4.87, 33.95], [2.36, 2.76, 33.65], [6.28, 3.9, 33.19], [1.73, 4.59, 33.19], [3.62, 5.05, 32.88], [5.83, 2.26, 32.64], [0.6, 1.29, 32.01], [2.63, 1.91, 31.78], [4.58, 2.35, 31.45], [3.34, 6.3, 50.82], [5.08, 6.72, 50.14], [7.06, 7.21, 50.18], [2.0, 6.38, 49.79], [4.77, 8.49, 49.44], [6.68, 8.87, 49.0], [2.07, 9.67, 49.16], [5.45, 5.72, 48.48], [3.42, 8.73, 48.4], [2.59, 7.14, 48.2], [6.54, 8.02, 47.17], [5.78, 6.42, 46.97], [3.78, 9.38, 46.85], [0.14, 0.5, 46.29], [2.59, 6.17, 46.22], [4.58, 6.66, 45.74], [7.22, 8.78, 45.7], [2.06, 7.89, 45.3], [3.96, 8.47, 44.98], [5.95, 8.97, 44.54], [2.38, 0.38, 44.23], [4.84, 5.83, 43.79], [6.74, 6.42, 43.48], [1.12, 0.58, 43.04], [4.2, 7.66, 43.05], [6.19, 8.17, 42.63], [1.66, 8.85, 42.47], [4.47, -0.01, 41.97], [3.02, 7.89, 41.78], [2.27, 6.28, 41.54], [6.07, 7.24, 40.7], [5.32, 5.63, 40.45], [3.4, 8.57, 40.27], [7.16, 9.63, 39.76], [1.68, 0.4, 39.61], [4.14, 5.86, 39.19], [6.74, 7.98, 39.19], [1.61, 7.1, 38.76], [3.5, 7.69, 38.44], [5.49, 8.19, 38.01], [2.87, 9.51, 37.69], [3.91, 0.09, 37.26], [6.28, 5.68, 36.99], [1.6, 9.73, 36.53], [3.76, 6.87, 36.48], [5.75, 7.4, 36.08], [1.21, 8.09, 35.92], [4.97, 9.13, 35.39], [2.57, 7.13, 35.24], [1.29, 0.57, 35.03], [5.79, 6.43, 34.23], [5.3, 9.79, 33.85], [2.93, 7.83, 33.72], [6.71, 8.85, 33.17], [2.14, 9.61, 33.18], [3.1, 0.15, 32.69], [6.5, 7.14, 32.7], [1.35, 6.26, 32.17], [3.32, 6.77, 32.01], [5.28, 6.75, 31.59]], "largest_force_eV_per_A": 0.063}, "run_times": ["structure search with the learned potential PET-MAD and D3 (200 atoms): 907 s on 16 vCPUs (AMD EPYC).", "r²SCAN+rVV10 potentials and edges of a bulk crystal in our DFT code, 2 runs (16 to 20 atoms): 7 to 13 s each on 16 vCPUs (AMD EPYC).", "HSE06 band edges of a bulk crystal in our DFT code (16 atoms): 38 s on 16 vCPUs (Intel Xeon).", "HSE06 band edges of a bulk crystal in our DFT code (20 atoms): 10 s on 16 vCPUs (AMD EPYC).", "r²SCAN+rVV10 relaxation of a slab in our DFT code, 3 runs (80 to 200 atoms): 100 to 1,424 s each on 16 vCPUs (AMD EPYC, Intel Xeon).", "r²SCAN+rVV10 single point of a slab in our DFT code, 3 runs (80 to 200 atoms): 59 to 341 s each on 16 vCPUs (Intel Xeon)."]}